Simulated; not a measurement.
{"series": "The 180° wall on (010), with the tetragonal pattern reversed and the polar layers in register, which is locally Pbca, moving so that the threefold oxygens pass through the cations' plane, into the next tetrahedron along c, in HfO₂, with N in place of O, with a charge of −1, at (0.25, 0.25, 0.25) of the non-polar parent's cell", "what_changes": "the biaxial strain", "about": "These values are gathered from the members' own records, and the series may have further members that aren't given here. A pair of members is compared in the methods that have both. The methods disagree on it if two put it in opposite orders, each by more than any stated margin, and it's otherwise too close to tell if one is within that margin. Signs are counted likewise. A percentage is null where the mean size is within the margin. Agreement between methods doesn't show that they're right.", "quantities": [{"quantity": "the defect's binding energy to the wall, in eV", "methods_and_checks": ["Plane-wave PAW DFT at 0 K in the DFT code. The structures are r²SCAN+rVV10's, and the other methods are single points on those, scaled to their own lattices. No measured binding energy was found. In cells of 1.5 to 2.25 times the area, those of 54 cases in wurtzites changed on average by 7% of their mean size (one more took another form), three in PbTiO₃ by 27% and nine in HfO₂ by 23%."], "members": [{"member": "0%", "PBEsol": 0.008, "LDA": 0.007, "HSE06": 0.017}, {"member": "+1%", "r²SCAN": 0.029, "PBEsol": 0.018, "LDA": 0.008, "HSE06": 0.038}]}, {"quantity": "the barrier of the step through the defect, as the mean of its two directions, less the clean wall's, in eV", "methods_and_checks": ["Plane-wave PAW DFT at 0 K in the DFT code. The structures are r²SCAN+rVV10's, and the other methods are single points on those, scaled to their own lattices. These barriers are for a periodic cell, and none has been checked against a measurement. In AlN eight defects' effects on one changed by 100% of their mean size, on average, in a cell of twice the area."], "members": [{"member": "0%", "r²SCAN+rVV10": 0.032, "r²SCAN": 0.034, "PBEsol": 0.034, "LDA": 0.032, "HSE06": 0.034}, {"member": "+1%", "r²SCAN+rVV10": 0.028, "r²SCAN": 0.03, "PBEsol": 0.031, "LDA": 0.03, "HSE06": 0.03}], "agreement": {"margin": 0.02, "all methods": {"on_each_member's_sign": {"agree": 2, "disagree": 0}, "on_each_pair's_order": {"agree": 0, "disagree": 0, "too_close_to_tell": 1}}, "r²SCAN against r²SCAN+rVV10": {"on_each_member's_sign": {"agree": 2, "disagree": 0}, "on_each_pair's_order": {"agree": 0, "disagree": 0, "too_close_to_tell": 1}, "mean_difference": 0.002, "mean_absolute_difference_as_percent_of_the_mean_size": 6.7, "mean_absolute_difference_in_changes_between_members_as_percent_of_their_mean_size": null}, "PBEsol against r²SCAN+rVV10": {"on_each_member's_sign": {"agree": 2, "disagree": 0}, "on_each_pair's_order": {"agree": 0, "disagree": 0, "too_close_to_tell": 1}, "mean_difference": 0.0025, "mean_absolute_difference_as_percent_of_the_mean_size": 8.3, "mean_absolute_difference_in_changes_between_members_as_percent_of_their_mean_size": null}, "LDA against r²SCAN+rVV10": {"on_each_member's_sign": {"agree": 2, "disagree": 0}, "on_each_pair's_order": {"agree": 0, "disagree": 0, "too_close_to_tell": 1}, "mean_difference": 0.001, "mean_absolute_difference_as_percent_of_the_mean_size": 3.3, "mean_absolute_difference_in_changes_between_members_as_percent_of_their_mean_size": null}, "HSE06 against r²SCAN+rVV10": {"on_each_member's_sign": {"agree": 2, "disagree": 0}, "on_each_pair's_order": {"agree": 0, "disagree": 0, "too_close_to_tell": 1}, "mean_difference": 0.002, "mean_absolute_difference_as_percent_of_the_mean_size": 6.7, "mean_absolute_difference_in_changes_between_members_as_percent_of_their_mean_size": null}}}, {"quantity": "the highest climb to pass the defect, in the harder direction, less the clean wall's barrier, in eV", "methods_and_checks": ["Plane-wave PAW DFT at 0 K in the DFT code. The structures are r²SCAN+rVV10's, and the other methods are single points on those, scaled to their own lattices. These barriers are for a periodic cell, and none has been checked against a measurement. In AlN eight defects' effects on one changed by 100% of their mean size, on average, in a cell of twice the area."], "members": [{"member": "0%", "r²SCAN+rVV10": 0.112, "r²SCAN": 0.11, "PBEsol": 0.106, "LDA": 0.108, "HSE06": 0.116}, {"member": "+1%", "r²SCAN+rVV10": 0.104, "r²SCAN": 0.112, "PBEsol": 0.1, "LDA": 0.096, "HSE06": 0.118}], "agreement": {"margin": 0.02, "all methods": {"on_each_member's_sign": {"agree": 2, "disagree": 0}, "on_each_pair's_order": {"agree": 0, "disagree": 0, "too_close_to_tell": 1}}, "r²SCAN against r²SCAN+rVV10": {"on_each_member's_sign": {"agree": 2, "disagree": 0}, "on_each_pair's_order": {"agree": 0, "disagree": 0, "too_close_to_tell": 1}, "mean_difference": 0.003, "mean_absolute_difference_as_percent_of_the_mean_size": 4.6, "mean_absolute_difference_in_changes_between_members_as_percent_of_their_mean_size": null}, "PBEsol against r²SCAN+rVV10": {"on_each_member's_sign": {"agree": 2, "disagree": 0}, "on_each_pair's_order": {"agree": 0, "disagree": 0, "too_close_to_tell": 1}, "mean_difference": -0.005, "mean_absolute_difference_as_percent_of_the_mean_size": 4.6, "mean_absolute_difference_in_changes_between_members_as_percent_of_their_mean_size": null}, "LDA against r²SCAN+rVV10": {"on_each_member's_sign": {"agree": 2, "disagree": 0}, "on_each_pair's_order": {"agree": 0, "disagree": 0, "too_close_to_tell": 1}, "mean_difference": -0.006, "mean_absolute_difference_as_percent_of_the_mean_size": 5.6, "mean_absolute_difference_in_changes_between_members_as_percent_of_their_mean_size": null}, "HSE06 against r²SCAN+rVV10": {"on_each_member's_sign": {"agree": 2, "disagree": 0}, "on_each_pair's_order": {"agree": 0, "disagree": 0, "too_close_to_tell": 1}, "mean_absolute_difference_as_percent_of_the_mean_size": 8.3, "mean_absolute_difference_in_changes_between_members_as_percent_of_their_mean_size": null}}}]}